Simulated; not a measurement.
{"formula": "Ca2Lu2Sn2O", "space_group": "I4/mmm", "property": "plasma frequency and Fermi velocity", "method": {"name": "r²SCAN", "program": "The DFT code and BoltzTraP2 26.3.1", "known_error": "In our tests on 28 metals, its plasma frequencies missed the measured ones by 13% in the median and were mostly too high, most of all in the magnets Fe and FeSn, at 1.7 and 2.6 times the measured."}, "notes": ["BoltzTraP2 interpolated the bands from 1885 irreducible k-points. The sums over the Fermi surface are at 300 K, without spin–orbit coupling. The plasma frequency is Drude's, unscreened. All electrons are taken to have one mean free path λ, which isn't calculated. Correlations that make electrons heavier are left out."], "caution": "Some of these results are doubtful; see the notes after them.", "values": {"plasma_frequency_eV": 1.23, "rms_fermi_velocity_1e5_m_per_s": 4.7, "resistivity_times_mean_free_path_1e-16_ohm_m2": 169, "lowest_plasma_frequency_eV": 0.88, "highest_plasma_frequency_eV": 1.37, "resistivity_times_mean_free_path_along_best_axis_1e-16_ohm_m2": 140, "resistivity_times_mean_free_path_along_worst_axis_1e-16_ohm_m2": 292}, "structure": {"cell": {"a": 4.595, "c": 16.516}, "sites": [["Ca", "4e", 0, 0, 0.1709], ["Lu", "4c", 0, 0.5, 0], ["Sn", "4e", 0, 0, 0.3694], ["O", "2a", 0, 0, 0]], "relaxed_in": "r²SCAN", "starting_structure": "a guess, made by putting other elements into another crystal's structure, and relaxing or resizing it with learned potentials"}, "ground_state": {"method": "r²SCAN", "program": "dft", "energy_above_hull_meV_per_atom": 0, "magnetic_order": "none"}, "notes_on_the_results": {"notes": ["The plasma frequency is 1.37 eV in the ab plane and 0.88 along c, with a root mean square of 1.23. On their own k-mesh, these sums have 0.065 states per eV and atom at the Fermi level.", "The resistivity times λ is 140 × 10⁻¹⁶ Ω m² in the ab plane and 292 along c, with a harmonic mean of 169.", "In this method it has few carriers, whose number rests on a slight overlap of the bands, so these figures are only rough.", "The remaining notes are on the crystal's structure and ground state.", "The ground state's bands, in r²SCAN, touch or overlap only slightly, and that functional can close a real gap."]}, "run_times": {"this_property": ["r²SCAN single point with band energies, 2 runs (7 atoms, 243 k-points): 17 s (bands at 48 k-points) and 19 s (bands at 117 k-points) on 4 vCPUs (Intel Xeon).", "r²SCAN single point with band energies, 8 runs (7 atoms, 243 k-points): from 5 s (bands at 320 k-points) to 20 s (bands at 943 k-points) on 16 vCPUs, summing to 96 s.", "BoltzTraP2, band interpolation and Boltzmann transport, 5 runs (7 atoms, 6 bands): from 3 s (48 irreducible k-points) to 37 s (1,885 irreducible k-points) on 4 vCPUs (AMD EPYC), summing to 58 s.", "Together these used 32 vCPU-minutes."]}}